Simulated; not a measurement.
{"reaction": "SiH2I2 + (CH3)3CNH2 → SiH2INHC(CH3)3 + HI", "what": "Protolysis in the gas: the (CH3)3CNH of (CH3)3CNH2 takes the place of I on Si, and that leaves with its H.", "about": "One reaction of two uncharged molecules in the gas. The first is a precursor for atomic layer or chemical vapour deposition, a fragment of one or the product of its earlier exchanges, and the other a co-reactant, etchant, by-product or radical that it may meet. Such reactions run where doses overlap, and are only analogues of those on a surface. The reaction was listed by rule, so the same pair may react faster in another way, and its molecules may never have been made. Each is taken as a monomer, though some, such as BH3 and many of Al's, dimerise. Formulas show which atoms are joined, and no multiple bonds.", "method": {"program": "PySCF 2.15.1, in Gaussian basis sets with density fitting. Elements beyond Kr have scalar-relativistic core potentials, and lighter ones no relativity.", "search": "The learned potential OrbMol-v2 searched each molecule's shapes, conformers and spins. It sought the path from random guesses with the bonds half made, and by drawing the free molecules together, and followed each saddle down on both sides. Isomers of one complex are taken to interconvert freely.", "structures": "The lowest few forms of each molecule and the lowest path's saddles were relaxed in ωB97X-D3(BJ), in def2-TZVP with def2-SVP on C and H. So were that path's intermediates, and the reactants' complex and the deepest one where the potential binds them by over 34 kJ/mol, in one whole spin. That functional also gave the harmonic vibrations (by finite differences), the dipoles, the Mayer bond orders and the Hirshfeld charges, whose free atoms are spherical, spin-restricted Hartree–Fock ones.", "energies": "Single points on those structures in def2-TZVPD, with no counterpoise correction. ωB97M-V is the main method, and each molecule has the spin that is lowest in it. Open shells are unrestricted, and so is a singlet saddle, pair's complex or molecule with a partly filled d shell, where ωB97X-D3(BJ) finds that lower. Those states were tested for stability only in that functional, from which the others start. The d⁰ molecules of Cr, Ru and Os were tested too, unless a doubt says otherwise, but are taken as open shells only where all four functionals prefer that by 8 kJ/mol or more, since exact exchange favours it. Other singlet molecules are restricted and untested. r²SCAN has no exact exchange, and usually puts barriers too low. Spin–orbit coupling is left out, but for the levels of free O, OH and halogen atoms, which are from separate first-order PBE0 runs in our DFT code.", "CCSD(T)": "On restricted Hartree–Fock orbitals with a frozen core, in def2-TZVPP, plus MP2's change on going to def2-QZVPP. It isn't extrapolated to a complete basis. Transition metals' outer s and p shells, and the d shells of Ga to Br and In to I, are correlated in these valence bases with no counterpoise correction, which overbinds their saddles and complexes (by up to 26 kJ/mol, or 39%, in a few tests in MP2).", "thermal_terms": "Ideal gases at 1 bar, of rigid rotors with unscaled harmonic vibrations, each in one conformer. The entropy of modes under about 100 cm⁻¹ is damped by Grimme's formula. All the methods share these terms.", "rates": "Transition-state theory from the free reactants over each saddle, with Eckart's tunnelling. That is in series with their meeting, as hard spheres 5 Å across, and with the products' parting, by detailed balance with such a meeting (or for a single product, with its falling apart at kT/h). They're forward rates, in the limit of high pressure, with any complex in a steady state. An error of 10 kJ/mol changes one eightfold at 300 °C. The shared entropies' error can be tenfold too, and isn't in the spread."}, "known_errors": ["Against measurements on small molecules, ωB97M-V missed three of our five marks. Its reaction enthalpies are off by 7 kJ/mol on average (8%) in 27 cases with no transition metal, which passed, and by 20 (24%) in 14 with one, which missed. Its 16 rates of abstraction are off threefold on average, which passed. Its 12 other rates are off twentyfold, and their changes between like cases by 106%, which missed. The worst are its only two of transition metals: Ti(NMe2)4 with NH3 is ten million times too slow, for no known reason, and Fe(CO)4 with H2, which changes spin, 20,000 times too fast. Its 20 activation energies are off by 7 kJ/mol (42%), which missed. In that order CCSD(T), which lacks that Ti case, is off by 6%, 16%, elevenfold, eightfold and 21%. Four more cases have no calculated rate. Nearly all the rates are of silanes and germanes, and none is of Mo, W, Ru, Rh or Ir, nor of an exchange between centres, a silylation, an addition to an oxo or a transfer of O.", "In 47 random cases with a rate, most of them small, a separate search from other random starts gave one over ten times higher in 1 (2%), by 300,000 times, and over ten times lower in 2.", "DFT refines only the potential's lowest saddle for a stage, unless that fails. "], "molecules": {"SiH2I2": {"spin": "singlet", "reacting_bonds": ["Si–I 2.41 Å, order 1.18"], "charges_e": ["Si +0.24"], "dipole_D": 0.84, "symmetry_number": 2}, "(CH3)3CNH2": {"spin": "singlet", "reacting_bonds": ["H–N 1.02 Å, order 0.99"], "dipole_D": 1.29, "symmetry_number": 1}, "SiH2INHC(CH3)3": {"spin": "singlet", "reacting_bonds": ["Si–N 1.70 Å, order 1.23"], "charges_e": ["Si +0.32"], "dipole_D": 2.64, "symmetry_number": 1}, "HI": {"spin": "singlet", "reacting_bonds": ["H–I 1.61 Å, order 0.99"], "dipole_D": 0.51, "symmetry_number": 1}}, "reaction_enthalpy_at_298_K_kJ_mol": {"ωB97M-V": 5.3, "PW6B95-D3(BJ)": 9.6, "PBE0-D3(BJ)": 13.6, "r²SCAN-D4": 10.3, "CCSD(T)": 7.4, "range": "8.3 kJ/mol, 90% of their mean size", "signs": "agree"}, "of_which_zero_point_kJ_mol": -11.6, "reaction_entropy_at_298_K_J_mol_K": -25.7, "ωB97M-V_reaction_free_energy_at_1_bar_kJ_mol": {"100 °C": 15.2, "200 °C": 18.2, "300 °C": 21.1, "400 °C": 23.9}, "paths": [{"whole_spin": "singlet", "tries": 288, "path": "The lowest found. A lower one may exist.", "stages": [{"saddle_between": "the reactants' complex and the products' complex, by descents on the potential, whose saddle is like this one", "imaginary_mode_cm-1": "452i", "enthalpy_over_the_free_reactants_at_298_K_kJ_mol": {"ωB97M-V": -1.5, "PW6B95-D3(BJ)": 0.2, "PBE0-D3(BJ)": -10.6, "r²SCAN-D4": -13.8, "range": "14.0 kJ/mol, of values near zero", "signs": "too near zero to tell"}, "of_which_zero_point_kJ_mol": -8.9, "entropy_at_298_K_J_mol_K": -178.1, "parting": ["Si–I 3.75 Å, order 0.06", "H–N 1.49 Å, order 0.21"], "forming": ["Si–N 1.76 Å, order 1.01", "H–I 1.77 Å, order 0.77"], "charge_on_the_first_reactants_atoms_e": -0.15, "structure_Å": "I 0.00 0.00 0.00; Si 2.75 -1.60 1.97; H 1.62 -2.51 2.20; H 3.20 -1.56 0.58; I 4.60 -2.43 3.31; C 1.97 2.42 2.38; H 1.25 2.39 3.21; H 1.41 2.41 1.43; H 2.52 3.38 2.45; C 2.96 1.25 2.47; C 3.89 1.25 1.26; H 3.33 1.12 0.32; H 4.64 0.44 1.33; H 4.44 2.20 1.21; C 3.75 1.34 3.78; H 4.30 2.29 3.82; H 4.47 0.52 3.87; H 3.07 1.30 4.65; N 2.15 -0.02 2.44; H 1.56 -0.07 3.27; H 1.14 0.07 1.35"}]}], "rates": {"°C": [100, 200, 300, 400], "log10_rate_constant_cm3_per_molecule_and_s": {"ωB97M-V": [-15.6, -15.6, -15.6, -15.5], "PW6B95-D3(BJ)": [-15.9, -15.8, -15.7, -15.6], "PBE0-D3(BJ)": [-14.4, -14.6, -14.7, -14.8], "r²SCAN-D4": [-13.9, -14.3, -14.4, -14.6], "range": [2.0, 1.5, 1.3, 1.0]}, "ωB97M-V_log10_chance_per_collision": [-6.1, -6.1, -6.1, -6.1], "ωB97M-V_limited_at_300_°C_by": "a saddle", "ωB97M-V_tunnelling_factor_at_the_highest_saddle": [1.0, 1.0, 1.0, 1.0]}, "run_times": ["search over shapes, conformers and spins, with the learned potential OrbMol-v2, 4 runs (2 to 19 atoms): 7 to 37 s each on 4 vCPUs (AMD EPYC, Intel Xeon).", "ωB97X-D3(BJ) relaxations and vibrations, and single points in four functionals, in PySCF, 3 runs (2 to 16 atoms): 11 to 340 s each on 4 vCPUs (AMD EPYC).", "ωB97X-D3(BJ) relaxations and vibrations, and single points in four functionals, in PySCF (19 atoms): 1,062 s on 8 vCPUs (AMD EPYC).", "search for a reaction's path, with the learned potential OrbMol-v2, 2 runs (21 atoms): 644 to 1,244 s each on 16 vCPUs (AMD EPYC, Intel Xeon).", "ωB97X-D3(BJ) saddle search and vibrations, and single points in four functionals, in PySCF (21 atoms): 1,864 s on 8 vCPUs (AMD EPYC).", "CCSD(T) in a triple-zeta basis, and MP2 in that and a quadruple-zeta one, in PySCF (5 atoms): 122 s on 8 vCPUs (AMD EPYC).", "CCSD(T) in a triple-zeta basis, and MP2 in that and a quadruple-zeta one, in PySCF (16 atoms): 439 s on 16 vCPUs (AMD EPYC).", "CCSD(T) in a triple-zeta basis, and MP2 in that and a quadruple-zeta one, in PySCF (19 atoms): 3,192 s on 32 vCPUs (AMD EPYC).", "CCSD(T) in a triple-zeta basis, and MP2 in that and a quadruple-zeta one, in PySCF (2 atoms): 5 s on 4 vCPUs (AMD EPYC)."]}